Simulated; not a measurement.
{"reaction": "MoO2(acac)2 + H2O2 → MoO2(acac)(OOH) + Hacac", "what": "Protolysis in the gas: the OOH of H2O2 takes the place of acac on Mo, and that leaves with its H.", "abbreviations": {"Hacac": "acetylacetone (enol), C5H8O2", "acac": "acetylacetonate, C5H7O2"}, "about": "One reaction of two uncharged molecules in the gas. The first is a precursor for atomic layer or chemical vapour deposition, a fragment of one or the product of its earlier exchanges, and the other a co-reactant, etchant, by-product or radical that it may meet. Such reactions run where doses overlap, and are only analogues of those on a surface. The reaction was listed by rule, so the same pair may react faster in another way, and its molecules may never have been made. Each is taken as a monomer, though some, such as BH3 and many of Al's, dimerise. Formulas show which atoms are joined, and no multiple bonds.", "method": {"program": "PySCF 2.15.1, in Gaussian basis sets with density fitting. Elements beyond Kr have scalar-relativistic core potentials, and lighter ones no relativity.", "search": "The learned potential OrbMol-v2 searched each molecule's shapes, conformers and spins. It sought the path from random guesses with the bonds half made, and by drawing the free molecules together, and followed each saddle down on both sides. Isomers of one complex are taken to interconvert freely.", "structures": "The lowest few forms of each molecule and the lowest path's saddles were relaxed in ωB97X-D3(BJ), in def2-TZVP with def2-SVP on C and H. So were that path's intermediates, and the reactants' complex and the deepest one where the potential binds them by over 34 kJ/mol, in one whole spin. That functional also gave the harmonic vibrations (by finite differences), the dipoles, the Mayer bond orders and the Hirshfeld charges, whose free atoms are spherical, spin-restricted Hartree–Fock ones.", "energies": "Single points on those structures in def2-TZVPD, with no counterpoise correction. ωB97M-V is the main method, and each molecule has the spin that is lowest in it. Open shells are unrestricted, and so is a singlet saddle, pair's complex or molecule with a partly filled d shell, where ωB97X-D3(BJ) finds that lower. Those states were tested for stability only in that functional, from which the others start. The d⁰ molecules of Cr, Ru and Os were tested too, unless a doubt says otherwise, but are taken as open shells only where all four functionals prefer that by 8 kJ/mol or more, since exact exchange favours it. Other singlet molecules are restricted and untested. r²SCAN has no exact exchange, and usually puts barriers too low. Spin–orbit coupling is left out, but for the levels of free O, OH and halogen atoms, which are from separate first-order PBE0 runs in our DFT code.", "thermal_terms": "Ideal gases at 1 bar, of rigid rotors with unscaled harmonic vibrations, each in one conformer. The entropy of modes under about 100 cm⁻¹ is damped by Grimme's formula. All the methods share these terms.", "rates": "Transition-state theory from the free reactants over each saddle, with Eckart's tunnelling. That is in series with their meeting, as hard spheres 5 Å across, and with the products' parting, by detailed balance with such a meeting (or for a single product, with its falling apart at kT/h). They're forward rates, in the limit of high pressure, with any complex in a steady state. An error of 10 kJ/mol changes one eightfold at 300 °C. The shared entropies' error can be tenfold too, and isn't in the spread."}, "known_errors": ["Against measurements on small molecules, ωB97M-V missed three of our five marks. Its reaction enthalpies are off by 7 kJ/mol on average (8%) in 27 cases with no transition metal, which passed, and by 20 (24%) in 14 with one, which missed. Its 16 rates of abstraction are off threefold on average, which passed. Its 12 other rates are off twentyfold, and their changes between like cases by 106%, which missed. The worst are its only two of transition metals: Ti(NMe2)4 with NH3 is ten million times too slow, for no known reason, and Fe(CO)4 with H2, which changes spin, 20,000 times too fast. Its 20 activation energies are off by 7 kJ/mol (42%), which missed. In that order CCSD(T), which lacks that Ti case, is off by 6%, 16%, elevenfold, eightfold and 21%. Four more cases have no calculated rate. Nearly all the rates are of silanes and germanes, and none is of Mo, W, Ru, Rh or Ir, nor of an exchange between centres, a silylation, an addition to an oxo or a transfer of O.", "In 47 random cases with a rate, most of them small, a separate search from other random starts gave one over ten times higher in 1 (2%), by 300,000 times, and over ten times lower in 2.", "DFT refines only the potential's lowest saddle for a stage, unless that fails. "], "molecules": {"MoO2(acac)2": {"spin": "singlet", "reacting_bonds": ["Mo–O 2.00 Å, order 0.58; summed over that group's 2 donor atoms, 0.95"], "charges_e": ["Mo +0.93"], "dipole_D": 7.13, "symmetry_number": 2}, "H2O2": {"spin": "singlet", "reacting_bonds": ["H–O 0.97 Å, order 0.98"], "dipole_D": 1.85, "symmetry_number": 2}, "MoO2(acac)(OOH)": {"spin": "singlet", "reacting_bonds": ["Mo–O 1.94 Å, order 0.80; summed over that group's 2 donor atoms, 1.07"], "charges_e": ["Mo +0.93"], "dipole_D": 5.86, "symmetry_number": 1}, "Hacac": {"spin": "singlet", "reacting_bonds": ["H–O 1.01 Å, order 0.86"], "dipole_D": 3.23, "symmetry_number": 1}}, "reaction_enthalpy_at_298_K_kJ_mol": {"ωB97M-V": 29.1, "PW6B95-D3(BJ)": 26.7, "PBE0-D3(BJ)": 21.7, "r²SCAN-D4": 16.7, "range": "12.4 kJ/mol, 53% of their mean size", "signs": "agree"}, "of_which_zero_point_kJ_mol": 2.8, "reaction_entropy_at_298_K_J_mol_K": 28.6, "ωB97M-V_reaction_free_energy_at_1_bar_kJ_mol": {"100 °C": 18.0, "200 °C": 14.7, "300 °C": 11.3, "400 °C": 7.9}, "paths": [{"whole_spin": "singlet", "tries": 196, "path": "The lowest that one search found. A lower one may exist.", "another_search": "Those tries were in two searches, and the other's path is 5.2 powers of ten slower at 300 °C in ωB97M-V.", "stages": [{"saddle_between": "the reactants' complex and the products' complex, by descents on the potential, whose saddle is like this one", "imaginary_mode_cm-1": "440i", "enthalpy_over_the_free_reactants_at_298_K_kJ_mol": {"ωB97M-V": -0.1, "PW6B95-D3(BJ)": 1.8, "PBE0-D3(BJ)": -6.6, "r²SCAN-D4": -14.9, "range": "16.7 kJ/mol, of values near zero", "signs": "too near zero to tell"}, "of_which_zero_point_kJ_mol": -4.2, "entropy_at_298_K_J_mol_K": -170.5, "parting": ["Mo–O 2.09 Å, order 0.45", "H–O 1.16 Å, order 0.57"], "forming": ["Mo–O 2.07 Å, order 0.57; summed over that group's 2 donor atoms, 0.61", "H–O 1.24 Å, order 0.48"], "charge_on_the_first_reactants_atoms_e": 0.01, "structure_Å": "Mo 0.00 0.00 0.00; C 1.00 -1.95 -5.33; H 0.11 -2.36 -5.84; H 1.86 -2.60 -5.52; H 1.19 -0.95 -5.77; C 0.70 -1.78 -3.86; O -0.33 -1.09 -3.62; C 1.57 -2.40 -2.93; H 2.39 -2.99 -3.36; C 1.45 -2.42 -1.54; C 2.41 -3.25 -0.72; H 2.84 -2.63 0.07; H 1.84 -4.05 -0.23; H 3.21 -3.70 -1.32; O 0.55 -1.81 -0.87; C 3.20 0.94 -3.14; H 2.47 1.46 -3.78; H 4.12 1.53 -3.06; H 3.45 -0.02 -3.60; C 2.59 0.67 -1.79; O 1.35 0.62 -1.71; C 3.46 0.45 -0.67; H 4.53 0.53 -0.83; C 3.00 0.18 0.60; C 3.95 0.02 1.76; H 3.81 -0.97 2.21; H 3.70 0.76 2.53; H 5.00 0.14 1.45; O 1.75 0.02 0.93; O -0.45 1.62 0.05; O -0.88 -0.70 1.22; O -1.29 -0.23 -1.60; H -0.77 -0.70 -2.52; O -1.99 0.90 -2.10; H -1.55 1.63 -1.61"}], "lowest_complexes_found": [{"what": "the reactants' complex", "enthalpy_over_the_free_reactants_at_298_K_kJ_mol": {"ωB97M-V": -41.9, "PW6B95-D3(BJ)": -39.5, "PBE0-D3(BJ)": -41.8, "r²SCAN-D4": -45.1, "range": "5.6 kJ/mol, 13% of their mean size", "signs": "agree"}, "entropy_at_298_K_J_mol_K": -160.6, "parting": ["Mo–O 1.99 Å, order 0.64; summed over that group's 2 donor atoms, 0.96", "H–O 0.98 Å, order 0.94"], "forming": ["Mo–O 3.93 Å, order 0.00", "H–O 1.93 Å, order 0.04"], "charge_on_the_first_reactants_atoms_e": 0.1}]}], "rates": {"°C": [100, 200, 300, 400], "log10_rate_constant_cm3_per_molecule_and_s": {"ωB97M-V": [-15.4, -15.2, -15.1, -15.0], "PW6B95-D3(BJ)": [-15.6, -15.4, -15.3, -15.1], "PBE0-D3(BJ)": [-14.5, -14.5, -14.5, -14.5], "r²SCAN-D4": [-13.3, -13.6, -13.8, -13.8], "range": [2.3, 1.8, 1.5, 1.3]}, "ωB97M-V_log10_chance_per_collision": [-6.0, -5.9, -5.8, -5.7], "ωB97M-V_limited_at_300_°C_by": "a saddle", "ωB97M-V_tunnelling_factor_at_the_highest_saddle": [1.0, 1.0, 1.0, 1.0]}, "run_times": ["search over shapes, conformers and spins, with the learned potential OrbMol-v2 (31 atoms): 189 s on 16 vCPUs (AMD EPYC).", "ωB97X-D3(BJ) relaxations and vibrations, and single points in four functionals, in PySCF (31 atoms): 3,719 s on 32 vCPUs (AMD EPYC).", "search over shapes, conformers and spins, with the learned potential OrbMol-v2, 3 runs (4 to 20 atoms): 14 to 106 s each on 4 vCPUs (AMD EPYC).", "ωB97X-D3(BJ) relaxations and vibrations, and single points in four functionals, in PySCF (4 atoms): 23 s on 4 vCPUs (AMD EPYC).", "ωB97X-D3(BJ) relaxations and vibrations, and single points in four functionals, in PySCF (20 atoms): 2,811 s on 16 vCPUs (AMD EPYC).", "ωB97X-D3(BJ) relaxations and vibrations, and single points in four functionals, in PySCF (15 atoms): 399 s on 8 vCPUs (AMD EPYC).", "search for a reaction's path, with the learned potential OrbMol-v2, 2 runs (35 atoms): 2,885 to 3,455 s each on 16 vCPUs (AMD EPYC).", "ωB97X-D3(BJ) saddle search and vibrations, and single points in four functionals, in PySCF, 2 runs (35 atoms): 5,017 to 8,636 s each on 32 vCPUs (AMD EPYC, Intel Xeon).", "ωB97X-D3(BJ) relaxation of a complex, its vibrations, and single points in four functionals, in PySCF, 2 runs (35 atoms): 7,666 to 8,825 s each on 32 vCPUs (AMD EPYC)."]}